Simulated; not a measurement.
{"material": "amorphous Ge₃₁Si₁₆Ga₅Te₄₈", "family": "chalcogenide glasses", "design": {"Ge": 31, "As": 0, "Sb": 0, "Si": 16, "Ga": 5, "chalcogens": {"Te": 100}}, "nominal_atomic_percent": {"Ge": 31, "Si": 16, "Ga": 5, "Te": 48.0}, "method": "One small cell of this glass, which a learned potential quenched from the melt. r²SCAN-D3 in the DFT code relaxed the atoms without spin, in a cell whose volume the potential had set, and HSE06 was run on the result. A gap lies between a cell's highest filled and lowest empty levels at Γ. The gap without tail states leaves about four orbitals per hundred atoms out of each band. The formation energy is from the elements' crystals, with no correction. The quench is many orders of magnitude faster than any real melt's, and the glass has no hydrogen or pores, so a deposited film may be denser or lighter. This composition may crystallise or unmix when it is really melted. In tests r²SCAN-D3 lowered the potential's resting cells by 20 to 75 meV/atom, so the potential's structures are approximate.", "check_against_measurements": "None of these values has been checked against measurements.", "atoms_in_the_cell": {"Ga": 4, "Ge": 25, "Si": 13, "Te": 38}, "shows_crystalline_order": false, "formation_energy_ev_per_atom": 0.044, "r2scan_gap_ev": 0.5, "r2scan_gap_without_tail_states_ev": 1.191, "hse06_gap_ev": 0.763, "hse06_gap_without_tail_states_ev": 1.525, "relaxation": {"converged": true, "steps": 25, "energy_change_ev": -2.563, "largest_force_left_ev_per_angstrom": 0.023}, "structure_from_the_learned_potential": {"cubic_cell_side_angstrom": 13.579, "positions_angstrom": {"Ga": [[8.853, 10.397, 13.176], [12.822, 5.333, 3.677], [1.859, 3.93, 13.532], [2.166, 9.086, 3.892]], "Ge": [[11.846, 0.419, 8.689], [8.626, 2.408, 6.831], [4.818, 4.559, 4.441], [6.094, 12.475, 5.184], [6.19, 12.107, 11.715], [2.563, 5.572, 1.67], [7.822, 12.948, 3.411], [2.548, 7.11, 9.778], [9.54, 7.239, 9.713], [11.459, 1.302, 12.454], [6.309, 2.702, 5.464], [4.712, 6.437, 8.767], [4.696, 10.378, 10.501], [2.877, 12.487, 3.112], [2.328, 7.182, 5.507], [6.601, 7.607, 12.035], [12.839, 6.388, 7.934], [2.578, 9.22, 11.069], [6.436, 5.155, 11.834], [7.699, 9.063, 6.234], [10.238, 0.193, 0.706], [9.917, 7.659, 2.671], [13.168, 2.75, 0.229], [5.236, 8.819, 0.131], [8.039, 3.294, 0.635]], "Si": [[9.398, 1.941, 11.269], [10.052, 5.363, 5.962], [4.911, 5.373, 2.1], [1.327, 7.486, 7.71], [9.776, 3.612, 2.314], [13.23, 4.079, 7.584], [11.246, 7.29, 6.428], [5.767, 4.124, 0.325], [12.684, 13.477, 10.991], [1.853, 12.699, 9.344], [0.975, 10.614, 9.966], [2.891, 9.385, 13.468], [10.71, 1.423, 2.724]], "Te": [[2.596, 11.816, 0.412], [12.007, 2.984, 9.474], [6.822, 1.832, 3.007], [7.831, 0.838, 13.112], [13.235, 1.32, 2.445], [8.569, 5.405, 3.878], [0.715, 11.207, 3.971], [7.378, 11.57, 7.232], [9.088, 7.829, 12.887], [4.912, 6.728, 6.038], [11.755, 4.91, 1.215], [11.824, 3.537, 5.474], [1.425, 7.991, 1.439], [5.906, 7.636, 2.342], [4.205, 12.132, 8.627], [1.387, 5.144, 11.152], [8.608, 4.964, 7.935], [10.783, 11.281, 1.089], [5.38, 4.12, 9.706], [9.06, 4.43, 11.792], [8.728, 9.776, 3.846], [4.592, 10.565, 4.057], [6.333, 8.456, 9.488], [4.008, 2.388, 13.405], [0.52, 9.858, 7.584], [6.516, 11.102, 0.682], [4.52, 0.844, 5.987], [12.49, 10.963, 11.368], [8.56, 11.344, 10.785], [8.347, 0.992, 9.126], [10.1, 9.133, 7.68], [12.119, 6.782, 10.378], [2.082, 3.806, 7.532], [9.997, 0.146, 4.782], [1.529, 0.714, 11.259], [1.841, 4.799, 4.135], [12.35, 7.897, 4.238], [0.618, 0.085, 7.355]]}}, "structure_relaxed_by_dft": {"cubic_cell_side_angstrom": 13.579, "positions_angstrom": {"Ga": [[8.729, 10.435, 13.252], [13.162, 5.463, 3.217], [1.869, 4.022, 13.312], [2.173, 9.882, 5.093]], "Ge": [[11.795, 0.061, 8.414], [9.521, 2.639, 7.495], [4.852, 4.51, 4.476], [6.176, 12.567, 5.264], [5.742, 12.116, 11.86], [2.372, 5.448, 1.68], [7.791, 12.887, 3.297], [2.473, 6.874, 9.798], [9.547, 7.313, 9.735], [11.448, 1.296, 12.338], [6.546, 2.811, 5.462], [4.737, 6.509, 8.801], [4.618, 10.263, 10.572], [2.958, 12.484, 2.771], [2.374, 7.279, 5.509], [6.618, 7.508, 12.13], [12.777, 6.377, 7.955], [2.526, 8.999, 11.038], [6.393, 5.023, 11.923], [7.824, 9.063, 6.416], [10.356, 0.201, 0.694], [10.19, 8.074, 2.629], [13.097, 2.825, 0.081], [5.169, 8.714, 0.187], [7.643, 2.957, 1.153]], "Si": [[9.232, 2.007, 11.434], [10.083, 5.585, 5.832], [4.782, 5.35, 2.108], [1.359, 7.251, 7.715], [9.771, 3.631, 2.179], [13.134, 4.109, 7.422], [11.333, 7.439, 6.397], [5.589, 3.956, 0.392], [12.617, 13.457, 10.734], [1.964, 12.669, 9.355], [1.059, 10.591, 9.991], [2.8, 9.168, 13.437], [10.695, 1.438, 2.745]], "Te": [[2.595, 11.627, 0.087], [11.775, 2.785, 9.098], [6.298, 1.68, 3.038], [7.899, 0.739, 13.279], [13.207, 1.509, 2.401], [8.807, 5.62, 3.591], [0.687, 11.328, 3.619], [7.524, 11.618, 7.256], [9.041, 7.823, 13.034], [5.006, 6.877, 6.082], [11.513, 4.881, 0.836], [11.818, 3.8, 5.233], [1.449, 7.917, 1.547], [5.887, 7.554, 2.387], [4.327, 12.085, 8.664], [1.773, 4.517, 10.703], [8.572, 5.287, 7.787], [10.755, 11.263, 1.108], [5.644, 4.206, 9.572], [8.972, 4.473, 11.863], [8.652, 9.747, 3.936], [4.572, 10.674, 4.216], [6.389, 8.468, 9.626], [3.851, 2.186, 13.571], [0.772, 9.766, 7.509], [6.34, 10.978, 0.776], [4.653, 0.964, 6.093], [12.462, 10.92, 11.179], [8.325, 11.479, 10.95], [8.153, 1.236, 9.317], [10.225, 9.228, 7.768], [12.062, 6.743, 10.393], [2.002, 3.755, 7.401], [9.923, 0.163, 4.756], [1.394, 0.744, 11.161], [2.06, 4.7, 4.376], [12.492, 8.057, 4.279], [0.662, 13.343, 7.306]]}}, "run_times": ["a learned potential's quench at 0.5 K/ps in LAMMPS, 4 melts to a run, 4 runs (400 atoms): 6,084 to 6,346 s each on 4 vCPUs (AMD EPYC).", "a learned potential's quench of 6 small cells in LAMMPS (81 atoms): 265 s on 4 vCPUs (AMD EPYC).", "r²SCAN-D3 relaxation, 6 runs (80 to 81 atoms): 143 to 323 s each on 16 vCPUs (AMD EPYC).", "r²SCAN-D3 single point, 6 runs (80 to 81 atoms): 9 to 26 s each on 16 vCPUs (AMD EPYC, Intel Xeon).", "HSE06 single point, 6 runs (80 to 81 atoms): 45 to 51 s each on 16 vCPUs (AMD EPYC, Intel Xeon)."]}